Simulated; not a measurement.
{"reaction": "Rh(CH2CHCH2)3 + N2H4 → Rh(CH2CHCH2)2(NH2NH) + CH3CHCH2", "what": "Protolysis in the gas: the NH2NH of N2H4 takes the place of CH2CHCH2 on Rh, and that leaves with its H.", "abbreviations": {"CH2CHCH2": "allyl"}, "about": "One reaction of two uncharged molecules in the gas. The first is a precursor for atomic layer or chemical vapour deposition, a fragment of one or the product of its earlier exchanges, and the other a co-reactant, etchant, by-product or radical that it may meet. Such reactions run where doses overlap, and are only analogues of those on a surface. The reaction was listed by rule, so the same pair may react faster in another way, and its molecules may never have been made. Each is taken as a monomer, though some, such as BH3 and many of Al's, dimerise. Formulas show which atoms are joined, and no multiple bonds.", "method": {"program": "PySCF 2.15.1, in Gaussian basis sets with density fitting. Elements beyond Kr have scalar-relativistic core potentials, and lighter ones no relativity.", "search": "The learned potential OrbMol-v2 searched each molecule's shapes, conformers and spins. It sought the path from random guesses with the bonds half made, and by drawing the free molecules together, and followed each saddle down on both sides. Isomers of one complex are taken to interconvert freely.", "structures": "The lowest few forms of each molecule and the lowest path's saddles were relaxed in ωB97X-D3(BJ), in def2-TZVP with def2-SVP on C and H. So were that path's intermediates, and the reactants' complex and the deepest one where the potential binds them by over 34 kJ/mol, in one whole spin. That functional also gave the harmonic vibrations (by finite differences), the dipoles, the Mayer bond orders and the Hirshfeld charges, whose free atoms are spherical, spin-restricted Hartree–Fock ones.", "energies": "Single points on those structures in def2-TZVPD, with no counterpoise correction. ωB97M-V is the main method, and each molecule has the spin that is lowest in it. Open shells are unrestricted, and so is a singlet saddle, pair's complex or molecule with a partly filled d shell, where ωB97X-D3(BJ) finds that lower. Those states were tested for stability only in that functional, from which the others start. The d⁰ molecules of Cr, Ru and Os were tested too, unless a doubt says otherwise, but are taken as open shells only where all four functionals prefer that by 8 kJ/mol or more, since exact exchange favours it. Other singlet molecules are restricted and untested. r²SCAN has no exact exchange, and usually puts barriers too low. Spin–orbit coupling is left out, but for the levels of free O, OH and halogen atoms, which are from separate first-order PBE0 runs in our DFT code.", "thermal_terms": "Ideal gases at 1 bar, of rigid rotors with unscaled harmonic vibrations, each in one conformer. The entropy of modes under about 100 cm⁻¹ is damped by Grimme's formula. All the methods share these terms.", "rates": "Transition-state theory from the free reactants over each saddle, with Eckart's tunnelling. That is in series with their meeting, as hard spheres 5 Å across, and with the products' parting, by detailed balance with such a meeting (or for a single product, with its falling apart at kT/h). They're forward rates, in the limit of high pressure, with any complex in a steady state. An error of 10 kJ/mol changes one eightfold at 300 °C. The shared entropies' error can be tenfold too, and isn't in the spread."}, "known_errors": ["Against measurements on small molecules, ωB97M-V missed three of our five marks. Its reaction enthalpies are off by 7 kJ/mol on average (8%) in 27 cases with no transition metal, which passed, and by 20 (24%) in 14 with one, which missed. Its 16 rates of abstraction are off threefold on average, which passed. Its 12 other rates are off twentyfold, and their changes between like cases by 106%, which missed. The worst are its only two of transition metals: Ti(NMe2)4 with NH3 is ten million times too slow, for no known reason, and Fe(CO)4 with H2, which changes spin, 20,000 times too fast. Its 20 activation energies are off by 7 kJ/mol (42%), which missed. In that order CCSD(T), which lacks that Ti case, is off by 6%, 16%, elevenfold, eightfold and 21%. Four more cases have no calculated rate. Nearly all the rates are of silanes and germanes, and none is of Mo, W, Ru, Rh or Ir, nor of an exchange between centres, a silylation, an addition to an oxo or a transfer of O.", "In 47 random cases with a rate, most of them small, a separate search from other random starts gave one over ten times higher in 1 (2%), by 300,000 times, and over ten times lower in 2.", "DFT refines only the potential's lowest saddle for a stage, unless that fails. "], "molecules": {"Rh(CH2CHCH2)3": {"spin": "singlet", "reacting_bonds": ["Rh–C 2.13 Å, order 0.49; summed over that group's 3 donor atoms, 1.77"], "charges_e": ["Rh +0.39"], "dipole_D": 0.42, "symmetry_number": 1}, "N2H4": {"spin": "singlet", "reacting_bonds": ["H–N 1.02 Å, order 0.99"], "dipole_D": 2.04, "symmetry_number": 2}, "Rh(CH2CHCH2)2(NH2NH)": {"spin": "singlet", "reacting_bonds": ["Rh–N 2.05 Å, order 0.76; summed over that group's 2 donor atoms, 1.20"], "charges_e": ["Rh +0.39"], "dipole_D": 2.15, "symmetry_number": 1}, "CH3CHCH2": {"spin": "singlet", "reacting_bonds": ["H–C 1.10 Å, order 0.96"], "dipole_D": 0.39, "symmetry_number": 1}}, "reaction_enthalpy_at_298_K_kJ_mol": {"ωB97M-V": 22.5, "PW6B95-D3(BJ)": 19.0, "PBE0-D3(BJ)": 20.6, "r²SCAN-D4": 7.4, "range": "15.1 kJ/mol, 87% of their mean size", "signs": "agree"}, "of_which_zero_point_kJ_mol": -2.7, "reaction_entropy_at_298_K_J_mol_K": 13.7, "ωB97M-V_reaction_free_energy_at_1_bar_kJ_mol": {"100 °C": 17.3, "200 °C": 15.9, "300 °C": 14.5, "400 °C": 13.0}, "paths": [{"whole_spin": "singlet", "tries": 208, "path": "The lowest found. A lower one may exist.", "stages": [{"saddle_between": "the reactants' complex and the products' complex, by descents on the potential, whose saddle is like this one", "imaginary_mode_cm-1": "1200i", "enthalpy_over_the_free_reactants_at_298_K_kJ_mol": {"ωB97M-V": 69.0, "PW6B95-D3(BJ)": 66.2, "PBE0-D3(BJ)": 52.2, "r²SCAN-D4": 34.4, "range": "34.6 kJ/mol, 62% of their mean size", "signs": "agree"}, "of_which_zero_point_kJ_mol": -6.1, "entropy_at_298_K_J_mol_K": -179.6, "parting": ["Rh–C 2.30 Å, order 0.52; summed over that group's 3 donor atoms, 0.77", "H–N 1.39 Å, order 0.32"], "forming": ["Rh–N 2.07 Å, order 0.58; summed over that group's 2 donor atoms, 0.62", "H–C 1.30 Å, order 0.65"], "charge_on_the_first_reactants_atoms_e": 0.06, "structure_Å": "Rh 0.00 0.00 0.00; C 0.36 1.14 1.96; H 1.21 0.65 2.45; H 0.57 2.15 1.58; C -0.92 0.83 2.41; H -1.74 1.47 2.07; C -1.27 -0.33 3.17; H -2.28 -0.34 3.59; H -0.51 -0.67 3.89; C 0.49 -1.27 -1.65; H 0.15 -2.28 -1.39; H 0.23 -0.95 -2.67; C 1.69 -0.76 -1.08; H 2.25 0.01 -1.62; C 1.97 -0.96 0.28; H 2.79 -0.40 0.73; H 1.73 -1.91 0.77; C -1.86 0.71 -0.92; H -2.79 0.63 -0.36; H -1.86 0.25 -1.91; C -1.00 1.79 -0.65; H -1.25 2.46 0.18; C 0.32 1.83 -1.16; H 0.50 1.49 -2.19; H 1.00 2.61 -0.81; N -2.01 -2.25 0.47; H -2.10 -2.06 -0.53; H -2.76 -1.71 0.90; N -0.78 -1.67 0.93; H -0.14 -2.46 1.00; H -1.11 -1.17 2.20"}]}], "rates": {"°C": [100, 200, 300, 400], "log10_rate_constant_cm3_per_molecule_and_s": {"ωB97M-V": [-25.0, -23.0, -21.6, -20.5], "PW6B95-D3(BJ)": [-24.6, -22.7, -21.3, -20.3], "PBE0-D3(BJ)": [-22.7, -21.1, -20.0, -19.2], "r²SCAN-D4": [-20.2, -19.2, -18.4, -17.8], "range": [4.8, 3.8, 3.2, 2.7]}, "ωB97M-V_log10_chance_per_collision": [-15.6, -13.6, -12.3, -11.3], "ωB97M-V_limited_at_300_°C_by": "a saddle", "ωB97M-V_tunnelling_factor_at_the_highest_saddle": [2.8, 1.8, 1.5, 1.4]}, "run_times": ["search over shapes, conformers and spins, with the learned potential OrbMol-v2 (25 atoms): 241 s on 16 vCPUs (AMD EPYC).", "ωB97X-D3(BJ) relaxations and vibrations, and single points in four functionals, in PySCF, 2 runs (22 to 25 atoms): 2,402 to 3,546 s each on 8 vCPUs (AMD EPYC).", "search over shapes, conformers and spins, with the learned potential OrbMol-v2, 3 runs (6 to 22 atoms): 16 to 131 s each on 4 vCPUs (AMD EPYC, Intel Xeon).", "ωB97X-D3(BJ) relaxations and vibrations, and single points in four functionals, in PySCF, 2 runs (6 to 9 atoms): 35 to 117 s each on 4 vCPUs (AMD EPYC).", "search for a reaction's path, with the learned potential OrbMol-v2, 2 runs (31 atoms): 1,112 to 1,166 s each on 16 vCPUs (Intel Xeon).", "ωB97X-D3(BJ) saddle search and vibrations, and single points in four functionals, in PySCF (31 atoms): 4,995 s on 16 vCPUs (AMD EPYC)."]}